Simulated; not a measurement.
{"material": "Pm-3m ScAl₃(100) on Im-3 IrP₃(100)", "family": "metals on semiconductors and insulators", "design": {"substrate": "IrP3", "film": "ScAl3", "fit": 1}, "method": "One abrupt interface between two stoichiometric slabs in vacuum, at 0 K, with the film strained to the substrate. Indices are on the axes of each space group's standard setting. Each crystal was relaxed beforehand in r²SCAN+rVV10 in VASP. The learned potential PET-MAD ranked its faces and endings, and with D3 chose the arrangement, and but for magnetic metals and some other magnets set the film's thinning and inner displacements and each slab's far face, which DFT holds as they are. r²SCAN+rVV10 in our DFT code (PAW, 480 eV, dipole correction) relaxed up to 6 Å on each side of the interface, and the same atoms of each slab alone, for up to three pairs of endings. The values are those of the pair with the highest work of separation less the cost of its two cuts, which is the potential's less what the bare slabs gain in DFT. Band edges are those of the unstrained bulk crystals in HSE06, plus any spin–orbit shift from r²SCAN in VASP, lined up by the atoms' potentials in each slab's middle, and followed to the interface along any field there.", "check_against_measurements": {"summary": "The barriers were compared with published measurements on 249 pairs, whatever face was measured and with a pair's two barriers related by its measured gap, and were 0.45 eV off for electrons and 0.53 for holes (root mean square), with the largest misses on wide gaps. Their differences between two substrates under one metal beat predicting none, though for electrons only narrowly without the gaps of over 5 eV, but those between two metals on one substrate didn't: they were 0.44 eV off against 0.38, though 70% of those measured at 0.2 eV or more had the right sign. The works were compared with those of 62 pairs, mostly from liquid drops on ceramics or glass and then raised by 28% (the median by which the solid metals' calculated surface energies exceed their liquids' measured surface tensions), and were 0.76 J/m² too high on average, most of all on nitrides, SiC and diamond, and their differences were worse than predicting none (1.04 against 0.54 J/m²). The dipole is unchecked. Where two metals' barriers were calculated to differ by 0.65 eV or more, the measured difference was typically a third of that, so a ranking of metals is the calculation's, and may not hold in real contacts. The 25 electron barriers that were calculated at 0.6 eV or less, with 1.5 eV or more for holes, were 0.5 eV too low on average. About a fifth of the library was added after this comparison: most of its magnets, ordered alloys and semimetals, every crystal of over 24 atoms, and those with Pr, Nd or a noble gas. Eleven electron barriers with those metals, seven of them Cr's, were then 0.77 eV off, or 0.43 without Cr on BN, which was 2.2 eV too low. Three more were stopped unfinished.", "properties": {"electron barrier": {"bar": "missed, with an error in a change of substrate of 0.63 eV, against a bar of 0.40 and 1.31 for predicting no change", "least_change_taken_as_resolved": "0.65 eV"}, "hole barrier": {"bar": "missed, with an error in a change of substrate of 0.80 eV, against a bar of 0.40 and 1.71 for predicting no change", "least_change_taken_as_resolved": "0.8 eV"}}, "failed": {"a barrier's change between two metals on one substrate": "an error of 0.44 eV, against a bar of 0.40 and 0.38 for predicting no change", "work of separation": "an error in a change of 1.04 J/m², against a bar of 0.45 and 0.54 for predicting no change"}}, "known_limit": "Against measurements of liquid metals on crystals with a gap, this method's works of separation did worse than predicting no change. They are those of ideal, clean faces, and can be many times the measured ones, above all on diamond, SiC and nitrides.", "warnings": ["Nothing tests how far the two crystals would react in time, or whether this interface could be grown. Other faces, endings or oxygen contents can give very different values."], "caution": "Some of these results are doubtful; see the notes after them.", "substrate": {"formula": "IrP3", "space_group": "Im-3", "lattice_lengths_A": [8.019, 8.019, 8.019], "face": "(100)", "cells_in_the_ending": 1, "outer_planes_before_relaxing": "P₂, P₄ at 1.1 Å, Ir₄ at 2.0 Å, P₄ at 2.9 Å (the cut goes through a plane of P₄, and leaves it partly filled, with P₂)", "on_the_relaxed_bare_face": "each element's outermost atom lies at a depth of 0.0 Å for P and 1.4 Å for Ir", "hse06_gap_eV": 0.7, "r2scan_rvv10_gap_without_spin_orbit_coupling_eV": 0.28, "spin_orbit_coupling_included": true, "bare_ionisation_energy_eV": 4.96, "bare_electron_affinity_eV": 4.26}, "film": {"formula": "ScAl3", "space_group": "Pm-3m", "lattice_lengths_A": [4.079, 4.079, 4.079], "face": "(100)", "cells_in_the_ending": 1, "outer_planes_before_relaxing": "ScAl, Al₂ at 2.0 Å", "on_the_relaxed_bare_face": "each element's outermost atom lies at a depth of 0.0 Å for Sc and 0.1 Å for Al", "note": "The lattice lengths are the unstrained crystal's, and the bare levels the strained film's.", "bare_work_function_eV": 3.63}, "fit": "4 cells of ScAl₃(100) on 1 of IrP₃(100), with [001] along [001], in 64.3 Å² and 144 atoms; the film is strained by −1.7% and −1.7% in the plane and +1.2% along its normal", "values": {"electron_barrier_eV": 0.73, "hole_barrier_eV": -0.04, "work_of_separation_J_per_m2": 2.95, "shortest_distance_across_A": 2.47, "interface_dipole_eV": -1.36}, "standard_errors": {}, "definitions": {"electron_barrier_eV": "The substrate's conduction edge less the Fermi level.", "hole_barrier_eV": "The Fermi level less the substrate's valence edge.", "work_of_separation_J_per_m2": "The energy to part the interface into two relaxed slabs, with the film still strained.", "shortest_distance_across_A": "The shortest distance between an atom of the substrate and one of the film.", "interface_dipole_eV": "How far joining raises the film's levels against the substrate's, from where a common vacuum level puts them."}, "search": ["the learned potential PET-MAD, with D3's dispersion, relaxed 32 placings of 2 pairs of endings, and has a work of separation of 3.17 J/m² for this one", "IrP₃ ends, before relaxing and in one cell of its face, in P₂, P₄ at 1.1 Å, Ir₄ at 2.0 Å, P₄ at 2.9 Å (the cut goes through a plane of P₄, and leaves it partly filled, with P₂)", "ScAl₃ ends, before relaxing and in one cell of its face, in ScAl, Al₂ at 2.0 Å"], "other_endings": ["in the same DFT with ScAl₃ ending in Al₂, ScAl at 2.0 Å, which ranks 0.76 J/m² behind: electron barrier 0.79 eV, hole barrier −0.10 eV, dipole −0.72 eV and work of separation 2.23 J/m², with a bare work function of 4.34 eV for ScAl₃ and Al–P nearest across (its joined cell's furthest atom, of P, moved 1.43 Å; less sure, for a field in a slab, a negative barrier, states deep in a bare slab's gap, a rearranged joined cell and a rearranged bare slab)"], "bonding": "shortest distance across 2.47 Å (Al–P, the film's atom first); contacts within 1.17 times their covalent radii and 0.7 Å of both atoms' shortest: Al–P 9.3 per nm² at 2.47–2.57 Å, Sc–P 18.7 per nm² at 2.57–2.90 Å, Sc–Ir 6.2 per nm² at 2.96 Å", "structure": {"cell_A": [[8.019, 0.0, 0.0], [0.0, 8.019, 0.0], [0.0, 0.0, 48.0]], "symbols": "P P P P P P Ir Ir Ir Ir P P P P P P P P P P P P Ir Ir Ir Ir P P P P P P P P P P P P Ir Ir Ir Ir P P P P P P P P P P P P Ir Ir Ir Ir P P P P P P P P P P P P Ir Ir Ir Ir P P P P P P P P P P P P Ir Ir Ir Ir P P P P P P Al Al Sc Al Al Al Sc Al Al Al Sc Al Al Al Sc Al Al Al Sc Al Al Al Sc Al Al Al Sc Al Al Al Sc Al Al Al Sc Al Al Al Sc Al Al Al Sc Al Al Al Sc Al", "substrate_atoms": 96, "positions_from_the_learned_potential_A": [[8.01, 2.87, 6.61], [8.02, 5.14, 6.61], [2.93, 0.0, 7.27], [5.08, 0.0, 7.27], [4.0, 5.03, 7.53], [4.0, 2.99, 7.52], [1.95, 6.0, 8.05], [6.06, 2.01, 8.05], [6.06, 6.01, 8.05], [1.95, 2.02, 8.05], [8.02, 6.93, 8.88], [8.02, 1.09, 8.88], [1.13, 4.01, 8.92], [6.88, 4.01, 8.92], [2.89, 6.84, 9.99], [5.13, 1.18, 9.99], [5.13, 6.84, 9.99], [2.88, 1.18, 9.99], [6.85, 4.01, 11.14], [1.17, 4.01, 11.14], [0.0, 1.12, 11.21], [0.0, 6.91, 11.21], [6.01, 2.0, 12.01], [2.0, 6.01, 12.01], [2.0, 2.0, 12.01], [6.01, 6.01, 12.01], [4.01, 2.89, 12.85], [4.01, 5.12, 12.85], [5.18, 0.0, 12.9], [2.84, 0.0, 12.9], [6.9, 2.84, 14.01], [1.12, 5.18, 14.01], [1.12, 2.84, 14.01], [6.9, 5.18, 14.01], [2.84, 0.0, 15.13], [5.18, 0.0, 15.13], [4.01, 5.12, 15.18], [4.01, 2.89, 15.18], [2.0, 6.01, 16.02], [6.01, 2.0, 16.02], [6.01, 6.01, 16.02], [2.0, 2.0, 16.02], [0.0, 6.9, 16.86], [0.0, 1.12, 16.86], [1.17, 4.01, 16.91], [6.85, 4.01, 16.91], [2.89, 6.85, 18.02], [5.12, 1.17, 18.02], [5.12, 6.85, 18.02], [2.89, 1.17, 18.02], [6.85, 4.01, 19.14], [1.17, 4.01, 19.14], [0.0, 1.12, 19.19], [0.0, 6.9, 19.19], [6.01, 2.0, 20.03], [2.0, 6.01, 20.03], [2.0, 2.0, 20.03], [6.01, 6.01, 20.03], [4.01, 2.89, 20.87], [4.01, 5.12, 20.87], [5.18, 0.0, 20.92], [2.84, 0.0, 20.92], [6.9, 2.84, 22.03], [1.12, 5.18, 22.03], [1.12, 2.84, 22.03], [6.9, 5.18, 22.03], [2.84, 0.0, 23.15], [5.18, 0.0, 23.15], [4.01, 5.12, 23.2], [4.01, 2.89, 23.2], [2.0, 6.01, 24.04], [6.01, 2.0, 24.04], [6.01, 6.01, 24.04], [2.0, 2.0, 24.04], [8.02, 6.91, 24.76], [0.0, 1.11, 24.77], [1.18, 4.01, 24.94], [6.84, 4.01, 24.94], [2.9, 6.82, 26.06], [5.12, 1.19, 26.06], [5.11, 6.82, 26.06], [2.9, 1.19, 26.06], [6.86, 4.01, 27.17], [1.16, 4.01, 27.17], [0.0, 1.09, 27.05], [0.0, 6.93, 27.05], [6.1, 1.96, 28.02], [1.92, 6.06, 28.02], [1.92, 1.96, 28.02], [6.1, 6.06, 28.02], [4.01, 2.91, 28.94], [4.01, 5.11, 28.93], [5.16, 8.02, 29.01], [2.86, 0.0, 29.01], [0.0, 5.93, 29.55], [0.0, 2.08, 29.55], [8.02, 6.01, 41.39], [6.01, 4.01, 41.39], [6.01, 6.01, 39.26], [8.02, 4.01, 39.32], [0.0, 6.01, 37.21], [6.01, 4.01, 37.22], [6.01, 6.0, 35.16], [0.0, 4.01, 35.15], [0.0, 6.01, 33.11], [6.04, 4.01, 33.03], [5.88, 6.07, 30.96], [0.0, 4.01, 31.11], [4.01, 6.01, 41.39], [2.01, 4.01, 41.39], [2.0, 6.01, 39.26], [4.01, 4.01, 39.32], [4.01, 6.01, 37.21], [2.0, 4.01, 37.22], [2.01, 6.0, 35.16], [4.01, 4.01, 35.18], [4.01, 6.03, 33.13], [1.98, 4.01, 33.03], [2.14, 6.07, 30.95], [4.01, 4.01, 31.2], [8.02, 2.01, 41.39], [6.01, 8.02, 41.39], [6.01, 2.0, 39.26], [8.02, 8.02, 39.32], [0.0, 2.01, 37.21], [6.01, 8.02, 37.22], [6.01, 2.01, 35.16], [0.0, 8.02, 35.15], [0.0, 2.01, 33.11], [6.08, 8.02, 33.1], [5.89, 1.95, 30.96], [8.02, 0.0, 31.1], [4.01, 2.01, 41.39], [2.01, 8.02, 41.39], [2.0, 2.0, 39.26], [4.01, 8.02, 39.32], [4.01, 2.01, 37.21], [2.0, 8.02, 37.22], [2.01, 2.01, 35.16], [4.01, 8.02, 35.17], [4.01, 1.99, 33.13], [1.94, 8.02, 33.09], [2.14, 1.95, 30.95], [4.01, 0.0, 31.27]], "relaxed_positions_A": [[8.01, 2.87, 6.61], [8.02, 5.14, 6.61], [2.93, 0.0, 7.27], [5.08, 0.0, 7.27], [4.0, 5.03, 7.53], [4.0, 2.99, 7.52], [1.95, 6.0, 8.05], [6.06, 2.01, 8.05], [6.06, 6.01, 8.05], [1.95, 2.02, 8.05], [8.02, 6.93, 8.88], [8.02, 1.09, 8.88], [1.13, 4.01, 8.92], [6.88, 4.01, 8.92], [2.89, 6.84, 9.99], [5.13, 1.18, 9.99], [5.13, 6.84, 9.99], [2.88, 1.18, 9.99], [6.85, 4.01, 11.14], [1.17, 4.01, 11.14], [0.0, 1.12, 11.21], [0.0, 6.91, 11.21], [6.01, 2.0, 12.01], [2.0, 6.01, 12.01], [2.0, 2.0, 12.01], [6.01, 6.01, 12.01], [4.01, 2.89, 12.85], [4.01, 5.12, 12.85], [5.18, 0.0, 12.9], [2.84, 0.0, 12.9], [6.9, 2.84, 14.01], [1.12, 5.18, 14.01], [1.12, 2.84, 14.01], [6.9, 5.18, 14.01], [2.84, 0.0, 15.13], [5.18, 0.0, 15.13], [4.01, 5.12, 15.18], [4.01, 2.89, 15.18], [2.0, 6.01, 16.02], [6.01, 2.0, 16.02], [6.01, 6.01, 16.02], [2.0, 2.0, 16.02], [0.0, 6.9, 16.86], [0.0, 1.12, 16.86], [1.17, 4.01, 16.91], [6.85, 4.01, 16.91], [2.89, 6.85, 18.02], [5.12, 1.17, 18.02], [5.12, 6.85, 18.02], [2.89, 1.17, 18.02], [6.85, 4.01, 19.14], [1.17, 4.01, 19.14], [0.0, 1.12, 19.19], [0.0, 6.9, 19.19], [6.01, 2.0, 20.03], [2.0, 6.01, 20.03], [2.0, 2.0, 20.03], [6.01, 6.01, 20.03], [4.01, 2.89, 20.87], [4.01, 5.12, 20.87], [5.18, 0.0, 20.92], [2.84, 0.0, 20.92], [6.9, 2.84, 22.03], [1.12, 5.18, 22.03], [1.12, 2.84, 22.03], [6.9, 5.18, 22.03], [2.84, 0.0, 23.15], [5.18, 0.0, 23.15], [4.01, 5.12, 23.2], [4.01, 2.89, 23.2], [2.0, 6.01, 24.04], [6.01, 2.0, 24.04], [6.01, 6.01, 24.04], [2.0, 2.0, 24.04], [8.02, 6.91, 24.78], [0.0, 1.11, 24.78], [1.17, 4.01, 24.95], [6.85, 4.01, 24.95], [2.9, 6.83, 26.07], [5.12, 1.19, 26.07], [5.12, 6.83, 26.07], [2.9, 1.18, 26.07], [6.86, 4.01, 27.19], [1.16, 4.01, 27.19], [-0.0, 1.1, 27.06], [-0.0, 6.92, 27.06], [6.09, 1.97, 28.03], [1.93, 6.05, 28.03], [1.93, 1.97, 28.03], [6.09, 6.05, 28.03], [4.01, 2.89, 28.97], [4.01, 5.13, 28.97], [5.17, 8.02, 29.06], [2.85, 0.0, 29.06], [0.0, 5.89, 29.56], [0.0, 2.13, 29.56], [8.02, 6.02, 41.47], [6.01, 4.01, 41.47], [6.01, 6.01, 39.34], [8.02, 4.01, 39.4], [0.0, 6.02, 37.29], [6.01, 4.01, 37.29], [6.01, 6.01, 35.22], [0.0, 4.01, 35.23], [0.0, 6.01, 33.17], [6.05, 4.01, 33.11], [5.88, 6.07, 30.98], [0.0, 4.01, 31.16], [4.01, 6.02, 41.47], [2.0, 4.01, 41.47], [2.0, 6.01, 39.34], [4.01, 4.01, 39.4], [4.01, 6.02, 37.29], [2.0, 4.01, 37.29], [2.01, 6.01, 35.22], [4.01, 4.01, 35.22], [4.01, 6.01, 33.18], [1.97, 4.01, 33.11], [2.14, 6.07, 30.98], [4.01, 4.01, 31.29], [8.02, 2.01, 41.47], [6.01, 8.02, 41.47], [6.01, 2.0, 39.34], [8.02, 8.02, 39.4], [0.0, 2.01, 37.29], [6.01, 8.02, 37.29], [6.01, 2.01, 35.22], [0.0, 8.02, 35.22], [0.0, 2.01, 33.17], [6.07, 8.02, 33.17], [5.88, 1.95, 30.98], [8.02, 0.0, 31.18], [4.01, 2.01, 41.47], [2.0, 8.02, 41.47], [2.0, 2.0, 39.34], [4.01, 8.02, 39.4], [4.01, 2.01, 37.29], [2.0, 8.02, 37.29], [2.01, 2.01, 35.22], [4.01, 8.02, 35.23], [4.01, 2.01, 33.18], [1.96, 8.02, 33.17], [2.14, 1.95, 30.98], [4.01, 0.0, 31.35]], "largest_force_eV_per_A": 0.066}, "notes_on_the_results": {"warnings": ["The slab of IrP₃ carries a field, by which its levels are put 0.25 eV lower at the interface than in its middle. The values are less sure for that.", "Alone, the slab of IrP₃ has states deep in its gap, as a face that isn't fully reconstructed does. Its bare levels, the dipole and the work may therefore be far from a real surface's, and so may the line-up where the crystals hardly bond.", "A negative barrier's size isn't reliable, since the edges were corrected after the charge had settled, and the k-mesh misses the band's extremum. It means that there is little or no barrier, and that the other is about the gap.", "The joined cell has rearranged, moving an atom of P in IrP₃ by 1.4 Å, and another search could end elsewhere.", "Alone, the slab of IrP₃ has rearranged, moving an atom of P by 1.3 Å. Its bare levels are that slab's, and the work is measured against it."]}, "run_times": ["structure search with the learned potential PET-MAD and D3 (144 atoms): 391 s on 16 vCPUs (AMD EPYC).", "r²SCAN+rVV10 potentials and edges of a bulk crystal in our DFT code (16 atoms): 5 s on 16 vCPUs (AMD EPYC).", "HSE06 band edges of a bulk crystal in our DFT code (16 atoms): 12 s on 16 vCPUs (AMD EPYC).", "r²SCAN+rVV10 relaxation of a slab in our DFT code, 5 runs (48 to 144 atoms): 42 to 272 s each on 16 vCPUs (Intel Xeon).", "r²SCAN+rVV10 single point of a slab in our DFT code, 5 runs (48 to 144 atoms): 17 to 475 s each on 16 vCPUs (AMD EPYC, Intel Xeon)."]}